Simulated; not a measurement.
{"formula": "La6IrBr11", "space_group": "C2/m", "property": "Bader charges", "method": {"name": "r²SCAN+rVV10, with Bader's analysis of the density", "program": "our DFT code", "known_error": "In our tests on over 100 crystals, our DFT code's and VASP's mean charges of an element differed by 0.01 e in the median, and by about 0.3 e at most, in perchlorates, where our DFT code's match a calculation with all the electrons."}, "notes": ["Sites are numbered by element in the order of the structure's list, and are given only where an element's atoms differ by 0.05 e or more.", "A Bader charge is not an oxidation state: in a salt it's usually smaller, and in an alloy it also counts how the atoms share the space.", "Our own script averages the atoms' charges, and gives any maximum of the density on a bond between two like atoms of a non-metal or metalloid to those atoms.", "The values leave out spin–orbit coupling."], "caution": "The crystal's structure or ground state is in some doubt; see the notes after the results.", "values": {"mean_charges_e": {"La": 1.74, "Ir": -2.45, "Br": -0.72}, "charges_of_unlike_sites_e": {"La1": 1.58, "La2": 1.81, "Br1": -0.76, "Br2": -0.71, "Br3": -0.74, "Br4": -0.7}, "mean_basin_volumes_Å3": {"La": 22.9, "Ir": 38.0, "Br": 34.6}}, "structure": {"cell": {"a": 11.027, "b": 13.462, "c": 7.663, "beta": 95.46}, "sites": [["La", "4i", 0.1845, 0, 0.2334], ["La", "8j", 0.1356, 0.1526, 0.7763], ["Ir", "2a", 0, 0, 0], ["Br", "2c", 0, 0, 0.5], ["Br", "4i", 0.3115, 0, 0.6345], ["Br", "8j", 0.1223, 0.2215, 0.3601], ["Br", "8j", 0.1485, 0.3591, 0.9388]], "relaxed_in": "r²SCAN+rVV10", "starting_structure": "a guess, made by putting other elements into another crystal's structure, and relaxing or resizing it with learned potentials"}, "ground_state": {"method": "r²SCAN+rVV10", "program": "our DFT code", "energy_above_hull_meV_per_atom": 0, "magnetic_order": "none"}, "notes_on_the_results": {"notes": ["The remaining notes are on the crystal's structure and ground state.", "In our tests on compounds of Rh, Ir, Pd, Pt or Au with oxygen or a halogen, so narrow a gap in r²SCAN+rVV10 was typically 45 to 65% narrower than HSE06's, which may itself be too wide."]}, "run_times": {"this_property": ["Our DFT code, r²SCAN+rVV10 single point with Bader charges (18 atoms, 75 k-points): 41 s on 16 vCPUs (Intel Xeon)."]}}